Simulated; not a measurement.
{"property": "nucleation of a metal on a surface: a small cluster, flat against heaped", "metal": "Cu", "atoms": 5, "substrate": "W(110), with half a layer of O in threefold hollows (2×1)", "series": ["Cu clusters on W(110), with half a layer of O in threefold hollows (2×1), by the number of atoms", "Clusters of 5 atoms on W(110), with half a layer of O in threefold hollows (2×1), by the metal", "Clusters of 5 Cu atoms, by the substrate"], "slab": "The slab was cut from the bulk crystal, with 4 atomic layers. The lowest 2 are held at the bulk's places. Its cell has 72 atoms.", "method": "Plane-wave PAW DFT, with a dipole correction, a 3×3 k-mesh and 0.15 eV of Gaussian smearing, from which the energies are extrapolated to none. r²SCAN+rVV10 (cutoff 570 eV) chose the structures. RPBE (510 eV) and PBEsol (510 eV) relaxed those again wherever they give a value, with no wider search. All are on r²SCAN+rVV10's lattice. In the DFT code each final energy had a search for lower electronic states with collinear spins, which doesn't try every magnetic order. There is no spin–orbit, zero-point or thermal term, and no vibrations were calculated. The free atom is in each method's lowest state, which needn't be the real atom's.", "search": "The learned potentials PET-MAD-S v1.6.0 and PET-OMat-S v1.0.0 (with D3) and a third one relaxed 470 random, grown and altered starts, and any that split or came within 4.3 Å of its periodic image was dropped. r²SCAN+rVV10 at 450 eV on a 2×2 k-mesh shifted off Γ began to relax 22 of their low structures, and went on with 9, of which 5 had the full settings. A potential also chose some of the relaxations' steps, but every structure here ends on DFT's own forces (at most 0.06 eV/Å, or 0.08 in the other relaxed methods).", "definitions": "A cluster is heaped if an atom sits on top of others, or stands over 1.2 Å above one and clearly further from the slab, so an upright one counts. Any other is called flat, and can be tilted, puckered or even three-dimensional. Either may be a saddle. One under which a bond of the slab has parted counts apart, as reacted. Reactions, alloying and defects weren't searched for. But for their difference, the energies are of the lower of flat and heaped, and a positive binding is a gain.", "known_errors": "This method missed our own marks against measurements. In r²SCAN+rVV10, dimers' binding on metals had a median error of 47% (0.09 eV; always guessing the measured median gives 34%), too strong in 6 of 14, with the right sign in 10 of 11 changes over 0.1 eV. Lone atoms' binding, nearly all on metals, had a median error of 26% (0.53 eV; always guessing the measured median gives 15%), too strong in 21 of 26, with the right sign in 48 of 62 changes over 0.1 eV. Whether the flat cluster of six is the lower gave the observed wetting in 50 of 59 pairs, and wrongly said 'wets' in 9 and 'does not wet' in 0, while guessing that metals alone are wetted gets 50. No nitride, silica or passivated face was among these. A search of twice the effort from another seed, on 25 random pairs of this sort, ended over 0.1 eV lower for 8 of 129 structures and as much higher for 1 (by at most 1.2 eV, or 11% of that one's binding against free atoms). It found 6 forms that the first hadn't, and missed 3. With a denser mesh (and a metal one layer thicker) or a wider sheet, the binding per atom of 12 clusters of four against free atoms moved by at most 0.09 eV (2%). Heaped less flat moved by at most 0.11 eV (10% of its mean size), but for one case whose new search missed the lowest heap, by 2.0 eV.", "doubts": ["Some of these results are doubtful; see the notes after them."], "energies_eV": {"heaped less flat, for the whole cluster (positive if flat is lower)": {"r²SCAN+rVV10": 0.22, "RPBE": -0.22, "PBEsol": 0.16}, "binding per atom, against lone adatoms": {"r²SCAN+rVV10": 0.15, "RPBE": 0.06, "PBEsol": 0.1}, "binding of the last atom, against a lone adatom": {"r²SCAN+rVV10": 0.06}, "energy per atom over the bulk metal": {"r²SCAN+rVV10": 0.8, "RPBE": 0.66, "PBEsol": 0.79}, "binding per atom, against free atoms": {"r²SCAN+rVV10": 3.34, "RPBE": 2.38, "PBEsol": 3.28}, "binding against two clusters, of 3 and 2 atoms": {"r²SCAN+rVV10": -0.38, "RPBE": -0.51, "PBEsol": -0.56}}, "agreement_on_the_sign": {"heaped less flat, for the whole cluster (positive if flat is lower)": "the methods disagree", "binding per atom, against lone adatoms": "all 3 methods agree"}, "reacted_over_the_lowest_intact_in_r²SCAN+rVV10_eV": -0.29, "structures_in_r²SCAN+rVV10": {"surface_cell_ang": [[10.95, 0.0], [-3.65, 10.32]], "flat": {"shape": "planar", "raised_atoms": 0, "distances_between_neighbours_ang": [2.32, 2.34, 2.36, 2.36, 2.42, 2.59, 2.71], "each_atom's_nearest_in_the_slab_ang": ["O 2.24", "O 2.34, W 2.52, W 2.60", "O 1.97", "O 2.43, W 2.56, W 2.56", "O 1.97"], "heights_over_the_clean_slab's_highest_atom_but_H_ang": [0.92, 0.81, 1.4, 0.77, 1.48], "largest_move_of_a_slab_atom_but_H_ang": 0.31, "bader_charge_e": 0.45, "atoms'_Hirshfeld_moments_muB": [0.0, 0.0, 0.0, 0.0, 0.0], "moment_of_the_cell_muB": 0.0, "work_function_eV": 4.44, "binding_within_the_cluster_lifted_off_and_frozen_eV": 8.81, "binding_of_that_frozen_cluster_to_the_slab_eV": 7.89, "distance_to_its_periodic_image_ang": 5.7, "atoms_from_its_middle_ang": ["Cu -0.81 -0.25 -0.15", "Cu 0.22 -2.75 -0.27", "Cu 1.39 -0.79 0.32", "Cu -1.45 2.26 -0.30", "Cu 0.65 1.52 0.40"], "nearest_slab_atoms_ang": ["O 2.89 -0.64 -0.94", "O 2.02 1.98 -0.95", "O -2.81 -0.82 -1.01", "O -1.89 -3.39 -1.04", "O -3.72 1.79 -1.03", "W 1.22 -1.52 -2.22", "W -0.56 3.67 -2.25", "W -2.34 0.85 -2.25", "W -0.49 -4.31 -2.23", "W -1.43 -1.71 -2.25", "W 0.31 1.05 -2.19", "W -3.17 3.47 -2.19", "W 2.14 -4.11 -2.18", "O 0.93 4.49 -1.05"]}, "heaped": {"shape": "three-dimensional", "raised_atoms": 1, "distances_between_neighbours_ang": [2.28, 2.37, 2.39, 2.39, 2.43, 2.47, 2.66], "each_atom's_nearest_in_the_slab_ang": ["O 2.50, W 2.57, W 2.63", "O 2.46, W 2.55, W 2.60", "O 1.88", "W 2.58, W 2.60, W 2.62, O 2.78", "O 3.83"], "heights_over_the_clean_slab's_highest_atom_but_H_ang": [0.87, 0.82, 1.51, 0.8, 2.86], "largest_move_of_a_slab_atom_but_H_ang": 0.28, "bader_charge_e": 0.21, "atoms'_Hirshfeld_moments_muB": [0.0, 0.0, 0.0, 0.0, 0.0], "moment_of_the_cell_muB": 0.0, "work_function_eV": 4.17, "binding_within_the_cluster_lifted_off_and_frozen_eV": 7.97, "binding_of_that_frozen_cluster_to_the_slab_eV": 8.5, "distance_to_its_periodic_image_ang": 5.8, "atoms_from_its_middle_ang": ["Cu -0.59 0.40 -0.50", "Cu 0.28 -2.11 -0.55", "Cu 1.60 -0.24 0.14", "Cu -1.15 2.80 -0.57", "Cu -0.14 -0.85 1.49"], "nearest_slab_atoms_ang": ["O 2.84 0.08 -1.24", "O -1.98 -2.67 -1.34", "O -2.90 -0.11 -1.33", "W 1.15 -0.79 -2.55", "W 0.29 1.76 -2.49", "W -2.38 1.59 -2.49", "W -0.64 4.39 -2.56", "W -0.57 -3.59 -2.51", "W -1.50 -0.99 -2.55", "O -3.81 2.52 -1.34", "W 2.07 -3.40 -2.47", "O 1.81 2.62 -1.33", "W -3.25 4.19 -2.48", "O 0.84 5.19 -1.35", "O 3.54 -2.57 -1.34"]}, "reacted": {"shape": "planar", "distances_between_neighbours_ang": [2.37, 2.43, 2.45, 2.5, 2.56, 2.58, 2.62], "each_atom's_nearest_in_the_slab_ang": ["O 2.46, W 2.49, W 2.72, W 2.80", "W 2.59, W 2.61, W 2.63, O 2.82", "W 2.52, W 2.75, W 2.80, O 2.87", "O 2.47, W 2.50, W 2.80", "W 2.43, W 2.76, W 2.78"], "heights_over_the_clean_slab's_highest_atom_but_H_ang": [0.82, 0.8, 0.87, 0.95, 0.82], "slab_bonds_parted": {"O–W": 2}, "largest_move_of_a_slab_atom_but_H_ang": 2.01, "bader_charge_e": -0.18, "atoms'_Hirshfeld_moments_muB": [0.0, 0.0, 0.0, 0.0, 0.0], "moment_of_the_cell_muB": 0.0, "work_function_eV": 4.38, "distance_to_its_periodic_image_ang": 5.9, "atoms_from_its_middle_ang": ["Cu 1.57 -0.60 -0.03", "Cu -1.63 2.00 -0.05", "Cu -0.79 -0.35 0.02", "Cu 0.77 1.71 0.10", "Cu 0.08 -2.76 -0.03"], "nearest_slab_atoms_ang": ["W 0.57 -1.57 -2.10", "O 3.82 0.11 -0.73", "O 2.85 2.73 -0.75", "W -0.28 1.01 -2.05", "W -1.17 3.62 -2.02", "W -2.97 0.87 -2.00", "W 2.47 1.02 -2.01", "W -2.07 -1.72 -1.99", "W -1.13 -4.31 -1.97", "W 1.50 -4.13 -1.98", "W 3.38 -1.59 -1.93", "O -2.55 -3.40 -0.82", "O -4.35 1.80 -0.79", "O -3.48 -0.83 -0.83", "W 1.56 3.59 -2.11", "O 0.29 4.54 -0.83", "O 3.00 -3.29 -0.82", "W -3.85 3.47 -1.97"]}}, "lone_adatom": {"binding_against_the_free_atom_eV": {"r²SCAN+rVV10": 3.19, "RPBE": 2.33, "PBEsol": 3.18}, "in_r²SCAN+rVV10": {"each_atom's_nearest_in_the_slab_ang": ["W 2.54, W 2.58, W 2.63, O 2.75"], "heights_over_the_clean_slab's_highest_atom_but_H_ang": [0.77], "largest_move_of_a_slab_atom_but_H_ang": 0.07, "bader_charge_e": -0.02, "atoms'_Hirshfeld_moments_muB": [0.0], "moment_of_the_cell_muB": 0.0, "work_function_eV": 4.77}}, "free_atom's_unpaired_electrons": {"r²SCAN+rVV10": 1.0, "RPBE": 1.0, "PBEsol": 1.0}, "bulk_metal_cohesive_energy_eV": {"r²SCAN+rVV10": 4.14, "RPBE": 3.04, "PBEsol": 4.08}, "clean_slab_in_r²SCAN+rVV10": {"work_function_eV": 5.13}, "other_runs": "Those of the lone adatom, the clean slab and the other references are in this pair's record of two atoms, and each smaller cluster's in its own.", "notes_on_the_results": {"doubts": ["With 4 and 5 Cu a learned potential gave a lower structure that came too near its periodic image, such as an endless chain, so a larger cell may hold a lower and longer shape.", "With 5 Cu a reacted structure lies lower in r²SCAN+rVV10, so the intact ones that the energies use are only metastable."]}, "run_times": ["relaxations with a learned potential, and not DFT, 5 runs (77 atoms): 1 to 24 s each on one shared H100.", "search for a cluster's structures on the learned potential PET-MAD-S v1.6.0 (77 atoms): 286 s on 8 vCPUs (Intel Xeon).", "search for a cluster's structures on the learned potential PET-OMat-S v1.0.0 (77 atoms): 215 s on 8 vCPUs (Intel Xeon).", "r²SCAN+rVV10 points of a first look at a cluster, in the DFT code, 10 runs (77 atoms): 86 to 127 s each on 8 vCPUs (AMD EPYC, Intel Xeon).", "r²SCAN+rVV10 points of a first look at a cluster (first steps chosen on PET-MAD-S v1.6.0, corrected to them), in the DFT code, 7 runs (77 atoms): 93 to 207 s each on 8 vCPUs (AMD EPYC, Intel Xeon).", "r²SCAN+rVV10 points of a first look at a cluster (first steps chosen on PET-OMat-S v1.0.0, corrected to them), in the DFT code, 5 runs (77 atoms): 87 to 212 s each on 8 vCPUs (AMD EPYC, Intel Xeon).", "r²SCAN+rVV10 points that relax a cluster (first steps chosen on PET-MAD-S v1.6.0, corrected to them), in the DFT code, 2 runs (77 atoms): 78 to 88 s each on 8 vCPUs (Intel Xeon).", "r²SCAN+rVV10 points that relax a cluster (first steps chosen on PET-OMat-S v1.0.0, corrected to them), in the DFT code, 3 runs (77 atoms): 251 to 347 s each on 8 vCPUs (Intel Xeon).", "r²SCAN+rVV10 points that relax a cluster, with the search for lower states (first steps chosen on PET-OMat-S v1.0.0, corrected to them), in the DFT code, 2 runs (77 atoms): 831 to 3,307 s each on 16 vCPUs (AMD EPYC, Intel Xeon).", "r²SCAN+rVV10 points that relax a cluster, with the search for lower states (first steps chosen on PET-MAD-S v1.6.0, corrected to them), in the DFT code, 3 runs (77 atoms): 797 to 1,015 s each on 16 vCPUs (AMD EPYC).", "RPBE points that relax a cluster, with the search for lower states (first steps chosen on PET-OMat-S v1.0.0, corrected to them), in the DFT code, 2 runs (77 atoms): 464 to 1,073 s each on 16 vCPUs (AMD EPYC, Intel Xeon).", "PBEsol points that relax a cluster, with the search for lower states (first steps chosen on PET-OMat-S v1.0.0, corrected to them), in the DFT code, 2 runs (77 atoms): 494 to 526 s each on 16 vCPUs (AMD EPYC).", "r²SCAN+rVV10 single points of a cluster lifted off its slab, with the search for lower states, in the DFT code, 2 runs (5 atoms): 225 to 289 s each on 8 vCPUs (Intel Xeon)."]}